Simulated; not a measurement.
{"series": "Ordered monolayers: R = ethyl; bare rutile SnO₂(110); 2.33 molecules per nm²", "what_changes": "the head", "about": "These values are gathered from the members' own records, and the series may have further members that aren't given here. A pair of members is compared in the methods that have both. The methods disagree on it if two put it in opposite orders, each by more than any stated margin, and it's otherwise too close to tell if one is within that margin. Signs are counted likewise. A percentage is null where the mean size is within the margin. Agreement between methods doesn't show that they're right.", "quantities": [{"quantity": "the energy of the equation, per molecule, in eV", "methods_and_checks": ["Plane-wave PAW DFT in VASP 6.6.1, at 0 K with no vibrations. rev-vdW-DF2 relaxed the structures, and r²SCAN+rVV10, optB88-vdW and BEEF-vdW are single points on those. These calculations missed our marks against measured monolayers, as their changes of work function are off by 69 to 87%, mostly too negative, and their energies are unchecked. A second, harder search of 55 random layers found a packing over 0.1 eV lower for 3 of them, by up to 0.3 eV (16%). It moved their changes of work function, which depend strongly on the packing, by about 0.14 eV (12%) on average, and by up to 1.6 eV."], "members": [{"member": "R–COOH → RCOO* + H*", "rev-vdW-DF2": -2.61, "r²SCAN+rVV10": -3.03, "optB88-vdW": -2.76, "BEEF-vdW": -2.29}, {"member": "R–PO(OH)₂ → RPO₃H* + H*", "note": "Protons moved as it relaxed. In each cell the molecules have given 2 to the face, where by the equation they give 1. The values are of the relaxed structure.", "rev-vdW-DF2": -3.84, "r²SCAN+rVV10": -4.42, "optB88-vdW": -4.01, "BEEF-vdW": -3.18}], "agreement": {"margin": 0.1, "all methods": {"on_each_member's_sign": {"agree": 2, "disagree": 0}, "on_each_pair's_order": {"agree": 1, "disagree": 0}}, "r²SCAN+rVV10 against rev-vdW-DF2": {"on_each_member's_sign": {"agree": 2, "disagree": 0}, "on_each_pair's_order": {"agree": 1, "disagree": 0}, "mean_difference": -0.5, "mean_absolute_difference_as_percent_of_the_mean_size": 15.5, "mean_absolute_difference_in_changes_between_members_as_percent_of_their_mean_size": 13.0}, "optB88-vdW against rev-vdW-DF2": {"on_each_member's_sign": {"agree": 2, "disagree": 0}, "on_each_pair's_order": {"agree": 1, "disagree": 0}, "mean_difference": -0.16, "mean_absolute_difference_as_percent_of_the_mean_size": 5.0, "mean_absolute_difference_in_changes_between_members_as_percent_of_their_mean_size": 1.6}, "BEEF-vdW against rev-vdW-DF2": {"on_each_member's_sign": {"agree": 2, "disagree": 0}, "on_each_pair's_order": {"agree": 1, "disagree": 0}, "mean_difference": 0.49, "mean_absolute_difference_as_percent_of_the_mean_size": 15.2, "mean_absolute_difference_in_changes_between_members_as_percent_of_their_mean_size": 27.6}}}, {"quantity": "the change of work function, in eV", "methods_and_checks": ["Plane-wave PAW DFT in VASP 6.6.1, at 0 K with no vibrations. rev-vdW-DF2 relaxed the structures, and r²SCAN+rVV10, optB88-vdW and BEEF-vdW are single points on those. These calculations missed our marks against measured monolayers, as their changes of work function are off by 69 to 87%, mostly too negative, and their energies are unchecked. A second, harder search of 55 random layers found a packing over 0.1 eV lower for 3 of them, by up to 0.3 eV (16%). It moved their changes of work function, which depend strongly on the packing, by about 0.14 eV (12%) on average, and by up to 1.6 eV."], "members": [{"member": "R–COOH → RCOO* + H*", "rev-vdW-DF2": -2.16, "r²SCAN+rVV10": -2.24, "optB88-vdW": -2.16, "BEEF-vdW": -2.09}, {"member": "R–PO(OH)₂ → RPO₃H* + H*", "note": "Protons moved as it relaxed. In each cell the molecules have given 2 to the face, where by the equation they give 1. The values are of the relaxed structure.", "rev-vdW-DF2": -1.39, "r²SCAN+rVV10": -1.41, "optB88-vdW": -1.38, "BEEF-vdW": -1.29}], "agreement": {"margin": 0.3, "all methods": {"on_each_member's_sign": {"agree": 2, "disagree": 0}, "on_each_pair's_order": {"agree": 1, "disagree": 0}}, "r²SCAN+rVV10 against rev-vdW-DF2": {"on_each_member's_sign": {"agree": 2, "disagree": 0}, "on_each_pair's_order": {"agree": 1, "disagree": 0}, "mean_difference": -0.05, "mean_absolute_difference_as_percent_of_the_mean_size": 2.8, "mean_absolute_difference_in_changes_between_members_as_percent_of_their_mean_size": 7.8}, "optB88-vdW against rev-vdW-DF2": {"on_each_member's_sign": {"agree": 2, "disagree": 0}, "on_each_pair's_order": {"agree": 1, "disagree": 0}, "mean_difference": 0.005, "mean_absolute_difference_as_percent_of_the_mean_size": 0.3, "mean_absolute_difference_in_changes_between_members_as_percent_of_their_mean_size": 1.3}, "BEEF-vdW against rev-vdW-DF2": {"on_each_member's_sign": {"agree": 2, "disagree": 0}, "on_each_pair's_order": {"agree": 1, "disagree": 0}, "mean_difference": 0.085, "mean_absolute_difference_as_percent_of_the_mean_size": 4.8, "mean_absolute_difference_in_changes_between_members_as_percent_of_their_mean_size": 3.9}}}]}